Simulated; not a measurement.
{"series": "Wet etching by F⁻ with NH₄⁺, with 3 further water molecules: Si(OH)₃ bound to another Si through O", "what_changes": "the group that leaves", "about": "These values are gathered from the members' own records, and the series may have further members that aren't given here. A pair of members is compared in the methods that have both. The methods disagree on it if two put it in opposite orders, each by more than any stated margin, and it's otherwise too close to tell if one is within that margin. Signs are counted likewise. A percentage is null where the mean size is within the margin. Agreement between methods doesn't show that they're right.", "quantities": [{"quantity": "the free-energy barrier at 25 °C, in kJ/mol, as the largest rise from the separate reactants, their complex or an intermediate", "methods_and_checks": ["Each cluster is a free molecule, whose name gives the bond that breaks after a dash, or as atoms 1 and 2 of its SMILES, and one step's rate isn't a film's etch rate. The functionals' values are def2-TZVPD single points by PySCF 2.15.1, in SMD water unless another continuum is named, on B3LYP-D4's structures, which a learned potential proposed, and with B3LYP-D4's vibrations. Any CCSD(T) is Psi4 1.11's DLPNO, with MP2's correction to the basis limit and ωB97M-V's solvation. The separate reactants are the cluster alone, and the etchant with its waters, each at 1 mol/L but for water, which is pure. Every method's barrier is along the path whose top is the lowest found by ωB97M-V, though it may start from a minimum beside that path, and every method's highest free energy is on that same path, which needn't be the lowest by the other methods. These calculations missed their check against measurements. ωB97M-V's barriers are 13 kJ/mol (17%) off on average for molecules in water, and order 49 of 53 clearly different pairs rightly, but its differences are about as far off as the measured ones are large. Against films' etch rates it's 27 kJ/mol (30%) off for Si, Ge and their compounds, and 44 (54%) too low for metals' oxides. It orders only 24 of 35 clear pairs of films rightly, and wrongly makes nitride faster than silica in dilute HF, and Ge slower than Si in H₂O₂.", "The etchant's parts start together, and the cost of bringing them together from a dilute bath is left out."], "members": [{"member": "Si(OH)₃–OSiH₃", "note": "Associative. Its zero leaves out the coming together of F⁻ and NH₄⁺ from a dilute bath, whose free energy is −6 kJ/mol by ωB97M-V at 1 mol/L, from three waters round each.", "ωB97M-V": 71.8, "PBE0-D3(BJ)": 69.8, "r²SCAN-D4": 63.4, "LC-ωPBE-D3(BJ)": 81.3, "ωB97M-V in C-PCM": 64.5}, {"member": "Si(OH)₃–OSi(OH)₃", "note": "Associative. Its zero leaves out the coming together of F⁻ and NH₄⁺ from a dilute bath, whose free energy is −6 kJ/mol by ωB97M-V at 1 mol/L, from three waters round each.", "ωB97M-V": 58.8, "PBE0-D3(BJ)": 57.4, "r²SCAN-D4": 53.1, "LC-ωPBE-D3(BJ)": 68.6, "ωB97M-V in C-PCM": 51.7}], "agreement": {"margin": 4.0, "all methods": {"on_each_member's_sign": {"agree": 2, "disagree": 0}, "on_each_pair's_order": {"agree": 1, "disagree": 0}}, "PBE0-D3(BJ) against ωB97M-V": {"on_each_member's_sign": {"agree": 2, "disagree": 0}, "on_each_pair's_order": {"agree": 1, "disagree": 0}, "mean_difference": -1.7, "mean_absolute_difference_as_percent_of_the_mean_size": 2.6, "mean_absolute_difference_in_changes_between_members_as_percent_of_their_mean_size": 4.6}, "r²SCAN-D4 against ωB97M-V": {"on_each_member's_sign": {"agree": 2, "disagree": 0}, "on_each_pair's_order": {"agree": 1, "disagree": 0}, "mean_difference": -7.05, "mean_absolute_difference_as_percent_of_the_mean_size": 10.8, "mean_absolute_difference_in_changes_between_members_as_percent_of_their_mean_size": 20.8}, "LC-ωPBE-D3(BJ) against ωB97M-V": {"on_each_member's_sign": {"agree": 2, "disagree": 0}, "on_each_pair's_order": {"agree": 1, "disagree": 0}, "mean_difference": 9.65, "mean_absolute_difference_as_percent_of_the_mean_size": 14.8, "mean_absolute_difference_in_changes_between_members_as_percent_of_their_mean_size": 2.3}, "ωB97M-V in C-PCM against ωB97M-V": {"on_each_member's_sign": {"agree": 2, "disagree": 0}, "on_each_pair's_order": {"agree": 1, "disagree": 0}, "mean_difference": -7.2, "mean_absolute_difference_as_percent_of_the_mean_size": 11.0, "mean_absolute_difference_in_changes_between_members_as_percent_of_their_mean_size": 1.5}}}, {"quantity": "the path's highest free energy above the separate reactants at 25 °C, in kJ/mol", "methods_and_checks": ["Each cluster is a free molecule, whose name gives the bond that breaks after a dash, or as atoms 1 and 2 of its SMILES, and one step's rate isn't a film's etch rate. The functionals' values are def2-TZVPD single points by PySCF 2.15.1, in SMD water unless another continuum is named, on B3LYP-D4's structures, which a learned potential proposed, and with B3LYP-D4's vibrations. Any CCSD(T) is Psi4 1.11's DLPNO, with MP2's correction to the basis limit and ωB97M-V's solvation. The separate reactants are the cluster alone, and the etchant with its waters, each at 1 mol/L but for water, which is pure. Every method's barrier is along the path whose top is the lowest found by ωB97M-V, though it may start from a minimum beside that path, and every method's highest free energy is on that same path, which needn't be the lowest by the other methods. These calculations missed their check against measurements. ωB97M-V's barriers are 13 kJ/mol (17%) off on average for molecules in water, and order 49 of 53 clearly different pairs rightly, but its differences are about as far off as the measured ones are large. Against films' etch rates it's 27 kJ/mol (30%) off for Si, Ge and their compounds, and 44 (54%) too low for metals' oxides. It orders only 24 of 35 clear pairs of films rightly, and wrongly makes nitride faster than silica in dilute HF, and Ge slower than Si in H₂O₂.", "The etchant's parts start together, and the cost of bringing them together from a dilute bath is left out."], "members": [{"member": "Si(OH)₃–OSiH₃", "ωB97M-V": 71.8, "PBE0-D3(BJ)": 69.8, "r²SCAN-D4": 63.4, "LC-ωPBE-D3(BJ)": 81.3, "ωB97M-V in C-PCM": 64.5}, {"member": "Si(OH)₃–OSi(OH)₃", "ωB97M-V": 58.8, "PBE0-D3(BJ)": 57.4, "r²SCAN-D4": 52.5, "LC-ωPBE-D3(BJ)": 68.6, "ωB97M-V in C-PCM": 51.7}], "agreement": {"margin": 4.0, "all methods": {"on_each_member's_sign": {"agree": 2, "disagree": 0}, "on_each_pair's_order": {"agree": 1, "disagree": 0}}, "PBE0-D3(BJ) against ωB97M-V": {"on_each_member's_sign": {"agree": 2, "disagree": 0}, "on_each_pair's_order": {"agree": 1, "disagree": 0}, "mean_difference": -1.7, "mean_absolute_difference_as_percent_of_the_mean_size": 2.6, "mean_absolute_difference_in_changes_between_members_as_percent_of_their_mean_size": 4.6}, "r²SCAN-D4 against ωB97M-V": {"on_each_member's_sign": {"agree": 2, "disagree": 0}, "on_each_pair's_order": {"agree": 1, "disagree": 0}, "mean_difference": -7.35, "mean_absolute_difference_as_percent_of_the_mean_size": 11.3, "mean_absolute_difference_in_changes_between_members_as_percent_of_their_mean_size": 16.2}, "LC-ωPBE-D3(BJ) against ωB97M-V": {"on_each_member's_sign": {"agree": 2, "disagree": 0}, "on_each_pair's_order": {"agree": 1, "disagree": 0}, "mean_difference": 9.65, "mean_absolute_difference_as_percent_of_the_mean_size": 14.8, "mean_absolute_difference_in_changes_between_members_as_percent_of_their_mean_size": 2.3}, "ωB97M-V in C-PCM against ωB97M-V": {"on_each_member's_sign": {"agree": 2, "disagree": 0}, "on_each_pair's_order": {"agree": 1, "disagree": 0}, "mean_difference": -7.2, "mean_absolute_difference_as_percent_of_the_mean_size": 11.0, "mean_absolute_difference_in_changes_between_members_as_percent_of_their_mean_size": 1.5}}}]}